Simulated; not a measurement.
{"formula": "Fr4Rb3F8", "space_group": "C2/m", "property": "magnetic ground state among collinear orders", "method": {"name": "r²SCAN", "program": "dft", "known_error": "On oxides and halides that come out as metals without a U in our tests, it told rightly whether a magnet has a net moment or is an antiferromagnet in 25 of 44, and gave moments to 32 of 38 that have no magnetic order."}, "notes": ["The moments are spins alone, and a site's is that within a sphere whose radius is about 0.4 of its atom's shortest bond.", "A label such as Fr2 counts that element's sites, in the structure's order.", "The values with spin–orbit coupling rest on a further run, with no atom moved and the spins started along c. All the others leave it out.", "Nearly all the compounds of Fr from which the hull is built are copies of like elements' compounds, so a missing competing phase is likelier than usual.", "Without a U, r²SCAN can turn an insulating oxide or halide with moments into a metal.", "r²SCAN can give a metal moments that are too large, or that the real one lacks, and can choose the wrong order."], "caution": "Some of these results are doubtful; see the notes after them.", "values": {"magnetic_order": "ferromagnetic", "kind_of_order_is_decided_in_this_method": false, "net_moment_μB_per_formula_unit": 1.0, "magnetisation_T": 0.028, "site_moments_μB": {"Fr2": 0.09, "F2": 0.13, "F3": 0.17, "F4": 0.13}, "spin_polarisation_at_fermi_level_percent": -86, "whole_band_gap_of_the_insulating_spin_eV": 5.64, "with_spin_orbit": {"sizes_of_spin_moments_μB": {"F": {"from": 0.01, "to": 0.15}}, "net_spin_moment_μB_per_formula_unit": 0.33}, "without_it_on_the_same_k_points": {"sizes_of_spin_moments_μB": {"F": {"from": 0.01, "to": 0.17}}, "net_spin_moment_μB_per_formula_unit": 1.0}, "list_of_orders": [{"order": "parallel spins", "energy_meV_per_magnetic_atom": 0}, {"order": "spins opposed in all of the F3–F3 pairs at 5.71 Å and none at 6.03 Å", "energy_meV_per_magnetic_atom": 0.2}, {"order": "spins opposed in none of the F3–F3 pairs at 5.71 Å and half at 6.03 Å", "energy_meV_per_magnetic_atom": 2.6}, {"order": "spins opposed in all of the F3–F3 pairs at 5.71 Å and half at 6.03 Å", "energy_meV_per_magnetic_atom": 2.6}]}, "structure": {"cell": {"a": 11.992, "b": 12.025, "c": 8.383, "beta": 135.75}, "sites": [["Fr", "2a", 0, 0, 0], ["Fr", "2d", 0, 0.5, 0.5], ["Fr", "4e", 0.25, 0.25, 0], ["Rb", "2b", 0, 0.5, 0], ["Rb", "4f", 0.25, 0.25, 0.5], ["F", "4g", 0, 0.2559, 0], ["F", "4h", 0, 0.2567, 0.5], ["F", "4i", 0.2779, 0, 0.0306], ["F", "4i", 0.2759, 0, 0.5195]], "relaxed_in": "r²SCAN", "starting_structure": "a guess, made by putting other elements into another crystal's structure, with its cell estimated from like compounds, by learned potentials and a fit to DFT's volumes"}, "ground_state": {"method": "r²SCAN", "program": "dft", "energy_above_hull_meV_per_atom": 72}, "notes_on_the_results": {"notes": ["By their coarse meshes of k-points, the list's energies can be several meV off.", "The polarisation is averaged over about 0.1 eV, and is negative since it favours the minority spin.", "The magnetic order is undecided, since the lowest states are too close to rank with confidence. One of them has opposed spins and no net moment, and the values are for another.", "This is the lowest state found from 14 collinear starts. The list's distances and energies, per magnetic atom, are from rougher runs with fewer k-points, on the structure relaxed from parallel spins. With the full k-points, and relaxed only where that promised a gain, the best other state lies 0.2 meV per magnetic atom higher. The list leaves out further states, from +3.6 up. The atoms that count as magnetic here are 1/4 of the Fr and 3/4 of the F.", "It is a half-metal, with its gap in the majority spin. The polarisation's average reaches an edge of that gap, so the polarisation isn't a half-metal's 100% in the other spin, and the crystal may only be near one."]}}